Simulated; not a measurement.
{"series": "Re clusters on bare cubic TaN(100), distorted", "what_changes": "the number of atoms", "about": "These values are gathered from the members' own records, and the series may have further members that aren't given here. A pair of members is compared in the methods that have both. The methods disagree on it if two put it in opposite orders, each by more than any stated margin, and it's otherwise too close to tell if one is within that margin. Signs are counted likewise. A percentage is null where the mean size is within the margin. Agreement between methods doesn't show that they're right.", "quantities": [{"quantity": "heaped less flat, for the whole cluster (positive if flat is lower), in eV", "methods_and_checks": ["Slab DFT in our DFT code, on the lowest flat and heaped clusters that a search with learned potentials and DFT found. Each semilocal method relaxed those, and any hybrid's or VASP's values are single points. A positive binding is a gain. One that breaks or much stretches a bond of the slab counts as reacted, and is used only where no other was found, or where most clusters react. A cluster is heaped if an atom sits on top of others, or stands over 1.2 Å above one and clearly further from the slab, so an upright one counts. Any other is called flat, and can be tilted, puckered or even three-dimensional. Either may be a saddle. This method missed our own marks against measurements. In r²SCAN+rVV10, dimers' binding on metals had a median error of 47% (0.09 eV; always guessing the measured median gives 34%), too strong in 6 of 14, with the right sign in 10 of 11 changes over 0.1 eV. Lone atoms' binding, nearly all on metals, had a median error of 26% (0.53 eV; always guessing the measured median gives 15%), too strong in 21 of 26, with the right sign in 48 of 62 changes over 0.1 eV. Whether the flat cluster of six is the lower gave the observed wetting in 50 of 59 pairs, and wrongly said 'wets' in 9 and 'does not wet' in 0, while guessing that metals alone are wetted gets 50. No nitride, silica or passivated face was among these. The search can miss a form's lowest cluster, and the slab, its mesh or a sheet's cell can be too small. A search of twice the effort from another seed, on 25 random pairs whose surface mostly stays intact, ended over 0.1 eV lower for 8 of 129 structures and as much higher for 1 (by at most 1.2 eV, or 11% of that one's binding against free atoms). It found 6 forms that the first hadn't, and missed 3. With a denser mesh (and a metal one layer thicker) or a wider sheet, the binding per atom of 12 clusters of four against free atoms moved by at most 0.09 eV (2%). Heaped less flat moved by at most 0.11 eV (10% of its mean size), but for one case whose new search missed the lowest heap, by 2.0 eV."], "members": [{"member": "2 atoms", "note": "A reacted structure lies 1.1 eV lower in PBEsol. Its own record lists doubts.", "PBEsol": 3.39, "r²SCAN+rVV10": 3.02, "RPBE": 2.23}, {"member": "4 atoms", "note": "A reacted structure lies 1.3 eV lower in PBEsol. Its own record lists doubts.", "PBEsol": 0.93, "r²SCAN+rVV10": 0.62, "RPBE": 0.39}, {"member": "5 atoms", "note": "Its flat form's atoms differ in height by 1.1 Å, so that form isn't a level layer. A reacted structure lies 0.8 eV lower in PBEsol. Its own record lists doubts.", "PBEsol": -0.99, "r²SCAN+rVV10": -0.88, "RPBE": -0.87}, {"member": "6 atoms", "note": "Its flat form's atoms differ in height by 1.0 Å, so that form isn't a level layer. A reacted structure lies 1.7 eV lower in PBEsol. Its own record lists doubts.", "PBEsol": -0.5}], "agreement": {"margin": 0.05, "all methods": {"on_each_member's_sign": {"agree": 3, "disagree": 0}, "on_each_pair's_order": {"agree": 3, "disagree": 0}}, "r²SCAN+rVV10 against PBEsol": {"on_each_member's_sign": {"agree": 3, "disagree": 0}, "on_each_pair's_order": {"agree": 3, "disagree": 0}, "mean_difference": -0.19, "mean_absolute_difference_as_percent_of_the_mean_size": 14.9, "mean_absolute_difference_in_changes_between_members_as_percent_of_their_mean_size": 11.0}, "RPBE against PBEsol": {"on_each_member's_sign": {"agree": 3, "disagree": 0}, "on_each_pair's_order": {"agree": 3, "disagree": 0}, "mean_difference": -0.527, "mean_absolute_difference_as_percent_of_the_mean_size": 34.3, "mean_absolute_difference_in_changes_between_members_as_percent_of_their_mean_size": 29.2}}}, {"quantity": "binding of the last atom, against a lone adatom, in eV", "methods_and_checks": ["Slab DFT in our DFT code, on the lowest flat and heaped clusters that a search with learned potentials and DFT found. Each semilocal method relaxed those, and any hybrid's or VASP's values are single points. A positive binding is a gain. One that breaks or much stretches a bond of the slab counts as reacted, and is used only where no other was found, or where most clusters react. A cluster is heaped if an atom sits on top of others, or stands over 1.2 Å above one and clearly further from the slab, so an upright one counts. Any other is called flat, and can be tilted, puckered or even three-dimensional. Either may be a saddle. This method missed our own marks against measurements. In r²SCAN+rVV10, dimers' binding on metals had a median error of 47% (0.09 eV; always guessing the measured median gives 34%), too strong in 6 of 14, with the right sign in 10 of 11 changes over 0.1 eV. Lone atoms' binding, nearly all on metals, had a median error of 26% (0.53 eV; always guessing the measured median gives 15%), too strong in 21 of 26, with the right sign in 48 of 62 changes over 0.1 eV. Whether the flat cluster of six is the lower gave the observed wetting in 50 of 59 pairs, and wrongly said 'wets' in 9 and 'does not wet' in 0, while guessing that metals alone are wetted gets 50. No nitride, silica or passivated face was among these. The search can miss a form's lowest cluster, and the slab, its mesh or a sheet's cell can be too small. A search of twice the effort from another seed, on 25 random pairs whose surface mostly stays intact, ended over 0.1 eV lower for 8 of 129 structures and as much higher for 1 (by at most 1.2 eV, or 11% of that one's binding against free atoms). It found 6 forms that the first hadn't, and missed 3. With a denser mesh (and a metal one layer thicker) or a wider sheet, the binding per atom of 12 clusters of four against free atoms moved by at most 0.09 eV (2%). Heaped less flat moved by at most 0.11 eV (10% of its mean size), but for one case whose new search missed the lowest heap, by 2.0 eV."], "members": [{"member": "2 atoms", "note": "A reacted structure lies 1.1 eV lower in PBEsol. Its own record lists doubts.", "PBEsol": 1.64, "r²SCAN+rVV10": 1.43, "RPBE": 1.37}, {"member": "3 atoms", "note": "A reacted structure lies 1.7 eV lower in PBEsol. Its own record lists doubts.", "PBEsol": 1.91, "r²SCAN+rVV10": 1.78, "RPBE": 1.66}, {"member": "4 atoms", "note": "A reacted structure lies 1.3 eV lower in PBEsol. Its own record lists doubts.", "PBEsol": 2.49, "r²SCAN+rVV10": 2.22, "RPBE": 2.15}, {"member": "5 atoms", "note": "Its flat form's atoms differ in height by 1.1 Å, so that form isn't a level layer. A reacted structure lies 0.8 eV lower in PBEsol. Its own record lists doubts.", "PBEsol": 2.88, "r²SCAN+rVV10": 2.92, "RPBE": 3.0}, {"member": "6 atoms", "note": "Its flat form's atoms differ in height by 1.0 Å, so that form isn't a level layer. A reacted structure lies 1.7 eV lower in PBEsol. Its own record lists doubts.", "PBEsol": 1.62}], "agreement": {"margin": 0.05, "all methods": {"on_each_member's_sign": {"agree": 4, "disagree": 0}, "on_each_pair's_order": {"agree": 6, "disagree": 0}}, "r²SCAN+rVV10 against PBEsol": {"on_each_member's_sign": {"agree": 4, "disagree": 0}, "on_each_pair's_order": {"agree": 6, "disagree": 0}, "mean_difference": -0.142, "mean_absolute_difference_as_percent_of_the_mean_size": 7.3, "mean_absolute_difference_in_changes_between_members_as_percent_of_their_mean_size": 23.5}, "RPBE against PBEsol": {"on_each_member's_sign": {"agree": 4, "disagree": 0}, "on_each_pair's_order": {"agree": 6, "disagree": 0}, "mean_difference": -0.185, "mean_absolute_difference_as_percent_of_the_mean_size": 11.0, "mean_absolute_difference_in_changes_between_members_as_percent_of_their_mean_size": 32.6}}}, {"quantity": "energy per atom over the bulk metal, in eV", "methods_and_checks": ["Slab DFT in our DFT code, on the lowest flat and heaped clusters that a search with learned potentials and DFT found. Each semilocal method relaxed those, and any hybrid's or VASP's values are single points. A positive binding is a gain. One that breaks or much stretches a bond of the slab counts as reacted, and is used only where no other was found, or where most clusters react. A cluster is heaped if an atom sits on top of others, or stands over 1.2 Å above one and clearly further from the slab, so an upright one counts. Any other is called flat, and can be tilted, puckered or even three-dimensional. Either may be a saddle. This method missed our own marks against measurements. In r²SCAN+rVV10, dimers' binding on metals had a median error of 47% (0.09 eV; always guessing the measured median gives 34%), too strong in 6 of 14, with the right sign in 10 of 11 changes over 0.1 eV. Lone atoms' binding, nearly all on metals, had a median error of 26% (0.53 eV; always guessing the measured median gives 15%), too strong in 21 of 26, with the right sign in 48 of 62 changes over 0.1 eV. Whether the flat cluster of six is the lower gave the observed wetting in 50 of 59 pairs, and wrongly said 'wets' in 9 and 'does not wet' in 0, while guessing that metals alone are wetted gets 50. No nitride, silica or passivated face was among these. The search can miss a form's lowest cluster, and the slab, its mesh or a sheet's cell can be too small. A search of twice the effort from another seed, on 25 random pairs whose surface mostly stays intact, ended over 0.1 eV lower for 8 of 129 structures and as much higher for 1 (by at most 1.2 eV, or 11% of that one's binding against free atoms). It found 6 forms that the first hadn't, and missed 3. With a denser mesh (and a metal one layer thicker) or a wider sheet, the binding per atom of 12 clusters of four against free atoms moved by at most 0.09 eV (2%). Heaped less flat moved by at most 0.11 eV (10% of its mean size), but for one case whose new search missed the lowest heap, by 2.0 eV."], "members": [{"member": "2 atoms", "note": "A reacted structure lies 1.1 eV lower in PBEsol. Its own record lists doubts.", "PBEsol": 2.98, "r²SCAN+rVV10": 3.0, "RPBE": 2.85}, {"member": "3 atoms", "note": "A reacted structure lies 1.7 eV lower in PBEsol. Its own record lists doubts.", "PBEsol": 2.62, "r²SCAN+rVV10": 2.64, "RPBE": 2.52}, {"member": "4 atoms", "note": "A reacted structure lies 1.3 eV lower in PBEsol. Its own record lists doubts.", "PBEsol": 2.29, "r²SCAN+rVV10": 2.35, "RPBE": 2.24}, {"member": "5 atoms", "note": "Its flat form's atoms differ in height by 1.1 Å, so that form isn't a level layer. A reacted structure lies 0.8 eV lower in PBEsol. Its own record lists doubts.", "PBEsol": 2.02, "r²SCAN+rVV10": 2.04, "RPBE": 1.9}, {"member": "6 atoms", "note": "Its flat form's atoms differ in height by 1.0 Å, so that form isn't a level layer. A reacted structure lies 1.7 eV lower in PBEsol. Its own record lists doubts.", "PBEsol": 2.04}], "agreement": {"margin": 0.04, "all methods": {"on_each_member's_sign": {"agree": 4, "disagree": 0}, "on_each_pair's_order": {"agree": 6, "disagree": 0}}, "r²SCAN+rVV10 against PBEsol": {"on_each_member's_sign": {"agree": 4, "disagree": 0}, "on_each_pair's_order": {"agree": 6, "disagree": 0}, "mean_difference": 0.03, "mean_absolute_difference_as_percent_of_the_mean_size": 1.2, "mean_absolute_difference_in_changes_between_members_as_percent_of_their_mean_size": 3.7}, "RPBE against PBEsol": {"on_each_member's_sign": {"agree": 4, "disagree": 0}, "on_each_pair's_order": {"agree": 6, "disagree": 0}, "mean_difference": -0.1, "mean_absolute_difference_as_percent_of_the_mean_size": 4.0, "mean_absolute_difference_in_changes_between_members_as_percent_of_their_mean_size": 8.1}}}]}